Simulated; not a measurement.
{"title": "Electromigration barriers: the Li vacancy in Al3Li", "crystal": {"formula": "Al3Li", "structure": "L12", "space group": "Pm-3m (221)", "r²SCAN conventional cell's edges in Å, and its angles": [4.001, 4.001, 4.001, 90.0, 90.0, 90.0]}, "method": "Plane-wave PAW DFT in our DFT code, in a periodic cell of 108 sites, at the perfect crystal's lattice at 0 K, with no spin–orbit coupling or zero-point energy. The learned potential PET-MAD proposed the starting structures, and gives none of the values. Structures and vibrations are r²SCAN's, without spin, with 0.25 eV of Gaussian smearing and k-points about 0.26 Å⁻¹ apart. Energies are single points on an interpolated mesh that is three times as fine, extrapolated from 0.15 eV of smearing to none, each with a search for lower electronic and magnetic states at 0.37 Å⁻¹. PBEsol and RPBE take those structures, scaled to their own volumes of the crystal. The smooth cutoff's middle is 360 eV in r²SCAN and 360 eV in the others. Each energy is corrected to zero pressure, by r²SCAN's stress and bulk modulus.", "lab_check": "This method missed its lab check. The main method differed from the measured values of 12 energies of vacancies' formation and migration by 12% on average; 5 elements' activation energies of self-diffusion by 3% on average; 5 elements' diffusion coefficients at high temperatures by a factor of 6.9 on average (all too low); 7 tracers' activation energies in compounds by 27% on average (5 too high); and 4 tracers' diffusion coefficients in compounds by a factor of 110 on average (all too low). Those are in Al, Co, Cu, Mo, MoSi2, Ni2Si, Ni3Al, NiAl, TiAl and W, and we found no firm value for Ru, Rh or Ir. Only the compounds' tracers were outside our limits. Compounds were taken as exactly stoichiometric, though a slight excess of one element can move their energies by more than these misses.", "our_tests": "In r²SCAN, in five or six crystals of high symmetry, cells of over twice the size moved 24 single defects' formation energies by 2% on average (0.13 eV at most), and 10 vacancies' barriers by 2% (0.08 eV). One of those cells' 9 searches for an interstitial missed its lowest form, by 0.2 eV. Denser k-points moved such energies by under 1% on average, and prefactors by up to threefold. A second search, on another potential, repeated 20 of 20 defects' barriers, and VASP's single points differed on 13 by under 1% on average (0.04 eV at most). A search can still miss a lower form or route. ", "about": "As this defect travels it carries 1 Li atom the other way. A migration barrier is the highest saddle of the lowest route found on which the defect advances without end, over the lowest form that has the same atoms, which needn't lie on that route. How much it carries depends on its number too, so the activation energy adds its formation energy, with atoms taken from or given to the bulk. That is an effective energy at 300 °C, with the chemical potentials that the bulk's single defects set at the exact composition. Rates are from classical harmonic transition-state theory, with the forms in equilibrium with each other, and are poor for barriers under about 0.15 eV. All methods use r²SCAN's vibrations of all the free atoms, in which any mode under 1.0 THz counts as that, but for a saddle's unstable one. Diffusion is that of a walk on the listed hops. A hop with no prefactor of its own takes that of r²SCAN's limiting one, and a form with no vibrations of its own takes the entropy of r²SCAN's lowest. The walk's count of parallel paths can be threefold off. The temperatures stand for a working chip, an accelerated test and the hottest step in making its wiring, at zero pressure. The current's force isn't calculated here. Lengths are in Å, volumes in Å³, charges in e and moments in μB. Bader charges are rough, and are left out where the program found their basins unstable.", "search": {"about": "The potential tried hops of near atoms of either element into an empty site, and of two in a chain where one alone fell back. The defect had to stay within about 5 Å across, with at most three further misplaced atoms or empty sites. It sought no saddle over 7 eV. r²SCAN screened the likely hops by single points, and refined the lowest routes by climbing-image elastic bands.", "on the potential": {"forms": 6, "elastic bands": 19}, "in r²SCAN": {"single points": 15, "relaxations": 5, "elastic bands": 4}}, "effective formation energy of its lowest form, eV": {"r²SCAN": 0.62, "PBEsol": 0.66, "RPBE": 0.56, "spread": "0.10 eV, or 16% of their mean size"}, "supercell": [[12.0029, 0.0, 0.0], [0.0, 12.0029, 0.0], [0.0, 0.0, 12.0029]], "perfect crystal, in r²SCAN": {"Li": {"mean Bader charge": 0.85, "mean Bader volume": 3.3}, "Al": {"mean Bader charge": -0.28, "mean Bader volume": 20.2}}, "forms, with energies over each method's lowest": [{"form": 1, "energy, eV": {"r²SCAN": 0.0, "PBEsol": 0.0, "RPBE": 0.0}, "in r²SCAN": {"parts": [{"part": "Li vacancy", "neighbours": {"Al": "12 at 2.79"}, "neighbours in the perfect cell": {"Al": "12 at 2.83"}, "neighbours' mean Bader charges": {"Al": -0.21}}], "structure": {"elements, in order": "Li26Al81", "positions": [[0.0002, 0.0001, 3.9929], [-0.0001, -0.0002, 8.0104], [0.0, 3.9928, 0.0001], [0.0, 3.9928, 3.9926], [0.0, 3.9926, 8.0103], [-0.0001, 8.0098, -0.0001], [-0.0001, 8.0102, 3.9926], [-0.0001, 8.0102, 8.0104], [3.9928, -0.0001, 0.0], [3.9927, 0.0, 3.9927], [3.9926, 0.0001, 8.0103], [3.9927, 3.9925, 0.0], [3.9991, 3.9991, 3.9991], [3.999, 3.999, 8.0037], [3.9927, 8.0102, -0.0001], [3.9991, 8.0038, 3.9991], [3.999, 8.0038, 8.0037], [8.0102, 0.0001, 0.0], [8.0103, 0.0003, 3.9925], [8.0102, 0.0001, 8.0103], [8.0102, 3.9927, 0.0], [8.0038, 3.9992, 3.999], [8.0038, 3.999, 8.0037], [8.0101, 8.0103, -0.0001], [8.0038, 8.0041, 3.9991], [8.0038, 8.0039, 8.0036], [1.9712, 1.971, 0.0001], [1.9714, -0.0003, 1.9708], [0.0002, 1.9712, 1.9709], [1.9963, 1.9964, 3.9959], [1.999, -0.0001, 6.0015], [0.0, 1.999, 6.0015], [1.9962, 1.9962, 8.0071], [1.971, -0.0002, 10.032], [-0.0001, 1.971, 10.0319], [1.9989, 6.0014, 0.0], [1.9962, 3.9958, 1.9963], [-0.0001, 6.0017, 1.9988], [1.9987, 6.0014, 3.9981], [1.9986, 3.9983, 6.0014], [0.0, 6.0016, 6.0015], [1.9986, 6.0015, 8.0047], [1.9962, 3.9956, 10.0068], [0.0, 6.0015, 10.0039], [1.9712, 10.0317, 0.0002], [1.9963, 8.0071, 1.9964], [0.0, 10.0317, 1.9709], [1.9963, 10.0065, 3.9958], [1.9986, 8.0048, 6.0015], [-0.0001, 10.004, 6.0016], [1.996, 10.0066, 8.0073], [1.9963, 8.007, 10.0067], [0.0, 10.0315, 10.0324], [6.0015, 1.999, 0.0], [6.0015, 0.0001, 1.9988], [3.9957, 1.9962, 1.9963], [6.0014, 1.9988, 3.9981], [6.0014, 0.0001, 6.0014], [3.9982, 1.9987, 6.0014], [6.0014, 1.9987, 8.0047], [6.0015, 0.0, 10.0039], [3.9957, 1.9962, 10.0067], [6.0014, 6.0015, 0.0], [6.0014, 3.9982, 1.9987], [3.9982, 6.0014, 1.9987], [6.0014, 6.0015, 3.9969], [6.0013, 3.9971, 6.0014], [3.997, 6.0016, 6.0013], [6.0015, 6.0015, 8.0057], [6.0013, 3.9982, 10.0041], [3.9981, 6.0015, 10.0041], [6.0014, 10.004, -0.0001], [6.0015, 8.0048, 1.9987], [3.9958, 10.0066, 1.9964], [6.0014, 10.0043, 3.998], [6.0015, 8.006, 6.0013], [3.9982, 10.0043, 6.0015], [6.0014, 10.0043, 8.0046], [6.0015, 8.0048, 10.004], [3.9956, 10.0067, 10.0065], [10.0317, 1.971, -0.0001], [10.0324, 0.0, 1.9709], [8.0074, 1.9961, 1.9963], [10.0066, 1.9963, 3.9957], [10.004, 0.0001, 6.0015], [8.0047, 1.9987, 6.0013], [10.0067, 1.9961, 8.0072], [10.0318, -0.0001, 10.0317], [8.0071, 1.9962, 10.0067], [10.0039, 6.0015, 0.0], [10.0067, 3.9957, 1.9963], [8.0047, 6.0015, 1.9987], [10.0041, 6.0016, 3.9981], [10.0044, 3.9983, 6.0014], [8.0058, 6.0014, 6.0013], [10.0042, 6.0014, 8.0047], [10.0067, 3.9957, 10.0066], [8.0047, 6.0013, 10.0041], [10.0316, 10.0318, -0.0002], [10.0065, 8.0073, 1.9962], [8.0072, 10.0069, 1.9962], [10.0066, 10.0066, 3.9957], [10.0042, 8.0048, 6.0015], [8.0047, 10.0045, 6.0014], [10.0068, 10.0068, 8.0075], [10.0065, 8.0071, 10.0065], [8.0071, 10.0067, 10.0065]]}}}, {"form": 2, "energy, eV": {"r²SCAN": 0.49, "PBEsol": 0.47, "RPBE": 0.46}, "in r²SCAN": {"parts": ["Al vacancy", "Al on Li's site"], "the parts' distances from each other, from an antisite's lattice site": [2.83]}}, {"form": 3, "energy, eV": {"r²SCAN": 0.51, "PBEsol": 0.46, "RPBE": 0.46}, "in r²SCAN": {"parts": ["Li vacancy", "Li on Al's site", "Al on Li's site"], "the parts' distances from each other, from an antisite's lattice site": [2.83, 4.0, 2.83]}}, {"form": 4, "energy, eV": {"r²SCAN": 0.83, "PBEsol": 0.75, "RPBE": 0.74}, "in r²SCAN": {"parts": ["Al vacancy", "Li on Al's site", "Al on Li's site", "Al on Li's site"], "the parts' distances from each other, from an antisite's lattice site": [4.0, 2.83, 2.83, 2.83, 2.83, 4.0]}}, {"form": 5, "energy, eV": {"r²SCAN": 0.91, "PBEsol": 0.84, "RPBE": 0.83}, "in r²SCAN": {"parts": ["Al vacancy", "Li on Al's site", "Al on Li's site", "Al on Li's site"], "the parts' distances from each other, from an antisite's lattice site": [2.83, 2.83, 2.83, 2.83, 2.83, 4.0]}}], "hops, with energies likewise": [{"hop": 1, "from form": 3, "to form": 2, "moves": ["Li goes 2.7 Å along about ⟨1-10⟩, from Al's site to Li's site"], "saddle, eV": {"r²SCAN": 0.93, "PBEsol": 0.88, "RPBE": 0.86}}, {"hop": 2, "from form": 2, "to form": 1, "moves": ["Al goes 2.69 Å along about ⟨110⟩, from Li's site to Al's site"], "saddle, eV": {"r²SCAN": 0.94, "PBEsol": 0.83, "RPBE": 0.8}}, {"hop": 3, "from form": 3, "to form": 4, "moves": ["Al goes 2.71 Å along about ⟨110⟩, from Al's site to Li's site"], "saddle, eV": {"r²SCAN": 1.34, "PBEsol": 1.18, "RPBE": 1.14}, "r²SCAN Vineyard prefactor from form 1, THz": 7.5}, {"hop": 4, "from form": 3, "to form": 5, "moves": ["Al goes 2.78 Å along about ⟨01-1⟩, from Al's site to Li's site"], "saddle, eV": {"r²SCAN": 1.38, "PBEsol": 1.2, "RPBE": 1.18}, "r²SCAN Vineyard prefactor from form 1, THz": 12.0}], "directions": {"in any direction": {"the hops in one period of r²SCAN's route, each in some orientation and sense": [3, 3, 1, 2, 2, 1], "limiting hop": {"r²SCAN": 3, "PBEsol": 3, "RPBE": 3}, "migration barrier, eV": {"r²SCAN": 1.34, "PBEsol": 1.18, "RPBE": 1.14, "spread": "0.20 eV, or 16% of their mean size"}, "activation energy, with its formation, eV": {"r²SCAN": 1.96, "PBEsol": 1.84, "RPBE": 1.7, "spread": "0.26 eV, or 14% of their mean size"}, "r²SCAN migration volume": 6.6, "rates": {"r²SCAN unstable mode, i THz": 3.5, "r²SCAN Vineyard prefactor from form 1, in the fixed cell, THz": 7.5, "prefactor with thermal expansion, as used, THz": 57.0, "log10 of the passages over one such saddle each way, per second, over the number of defects in the lowest form": {"100 °C": {"r²SCAN": -4.4, "PBEsol": -2.2, "RPBE": -1.6, "spread": 2.8}, "300 °C": {"r²SCAN": 2.0, "PBEsol": 3.4, "RPBE": 3.7, "spread": 1.7}, "400 °C": {"r²SCAN": 3.7, "PBEsol": 4.9, "RPBE": 5.2, "spread": 1.5}}}, "log10 of the defect's own diffusion coefficient at 300 °C, in cm²/s": {"r²SCAN": -12.3, "PBEsol": -10.8, "RPBE": -10.5}, "limiting saddle, in r²SCAN": {"moving atoms": [{"element": "Al", "off the straight line": 0.01, "neighbours": {"Al": "4 at 2.61, 1 at 3.01, 1 at 3.06", "Li": "1 at 2.99, 1 at 3.08"}, "Bader charge": -0.53, "Bader volume": 23.5}], "structure": {"elements, in order": "Li26Al81", "positions": [[0.009, -0.0281, 4.0427], [0.009, -0.0281, 7.9603], [1.8813, 2.077, 0.0003], [0.012, 4.0168, 4.0531], [0.0119, 4.0167, 7.95], [-0.0006, 7.9668, 0.0], [0.0087, 8.0011, 3.985], [0.0088, 8.001, 8.018], [3.9969, 0.0284, 0.0001], [4.0051, 0.0013, 4.0006], [4.0052, 0.0013, 8.0021], [3.9898, 3.9851, 0.0001], [4.0095, 4.004, 4.0027], [4.0096, 4.004, 8.0003], [3.9885, 7.9837, 0.0], [4.0032, 8.0049, 3.9954], [4.0032, 8.0049, 8.0075], [8.041, 0.0592, 0.0], [7.9868, -0.0086, 4.018], [7.9868, -0.0087, 7.9848], [8.0996, 3.9162, 0.0], [7.9684, 4.0066, 4.0354], [7.9684, 4.0065, 7.9674], [8.0194, 7.9847, 0.0], [8.0008, 8.0071, 3.991], [8.0009, 8.0071, 8.0119], [-0.069, 0.1296, 0.0001], [1.9977, 0.0048, 2.0147], [0.0189, 1.9651, 2.1605], [2.018, 1.9987, 4.0299], [2.0112, -0.0104, 6.0015], [0.0102, 1.9929, 6.0014], [2.0181, 1.9987, 7.9732], [1.9975, 0.005, 9.9883], [0.0188, 1.9655, 9.8422], [1.9634, 5.9348, 0.0], [1.9818, 4.0108, 2.0295], [0.0014, 5.9654, 1.9867], [2.0085, 5.9955, 3.9988], [2.0177, 4.0094, 6.0015], [0.0109, 6.0104, 6.0015], [2.0085, 5.9955, 8.0041], [1.9819, 4.0109, 9.9734], [0.0015, 5.9656, 10.0162], [1.977, 10.0212, 0.0], [1.9988, 7.9887, 1.9877], [0.0028, 10.0058, 1.9855], [2.0082, 10.0064, 3.991], [1.9987, 8.0045, 6.0015], [0.0038, 9.9991, 6.0015], [2.0082, 10.0065, 8.0121], [1.9988, 7.9888, 10.0153], [0.0028, 10.0059, 10.0174], [6.0185, 2.0049, -0.0001], [6.0009, -0.0037, 1.999], [3.9928, 2.0108, 2.0185], [5.9963, 1.999, 3.9893], [5.997, -0.0017, 6.0014], [4.0194, 2.0019, 6.0015], [5.9963, 1.999, 8.0136], [6.001, -0.0037, 10.0039], [3.9928, 2.0108, 9.9844], [6.0109, 5.9832, 0.0], [6.0139, 4.0019, 1.9952], [4.0039, 5.997, 1.9941], [6.0002, 6.0029, 3.9931], [5.9918, 4.0037, 6.0014], [4.0089, 6.0004, 6.0015], [6.0003, 6.0029, 8.0097], [6.0139, 4.0018, 10.0077], [4.004, 5.9971, 10.0088], [6.0061, 10.006, 0.0], [6.0003, 7.9962, 1.9838], [3.9977, 10.0014, 1.9862], [5.9989, 10.0068, 3.9905], [6.0004, 8.0019, 6.0015], [4.0076, 10.0029, 6.0015], [5.9989, 10.0068, 8.0124], [6.0003, 7.9962, 10.0191], [3.9977, 10.0015, 10.0166], [11.0566, 3.0631, 0.0], [9.9975, 0.0171, 2.0354], [7.9987, 1.9932, 2.0563], [9.9932, 1.9867, 4.043], [10.0046, -0.0107, 6.0014], [7.9846, 1.9993, 6.0014], [9.9931, 1.9867, 7.9598], [9.9976, 0.0173, 9.9675], [7.9989, 1.9933, 9.9465], [10.0579, 5.9017, -0.0001], [9.9559, 4.0192, 2.1592], [7.999, 5.9992, 1.9953], [10.0001, 6.0218, 4.0172], [9.9961, 4.0119, 6.0014], [7.9901, 6.0094, 6.0014], [10.0001, 6.022, 7.9855], [9.9561, 4.0195, 9.8435], [7.999, 5.9993, 10.0076], [10.0119, 10.0267, 0.0], [10.0117, 7.9916, 1.9867], [8.0016, 10.0073, 1.9923], [10.0023, 10.0078, 3.9843], [10.0137, 8.0169, 6.0014], [7.9993, 10.0068, 6.0014], [10.0024, 10.0078, 8.0187], [10.0117, 7.9916, 10.0162], [8.0017, 10.0073, 10.0106]]}}}}, "for reference, copper's vacancy, calculated alike": {"migration barrier, eV": {"r²SCAN": 0.81, "PBEsol": 0.82, "RPBE": 0.69}, "activation energy, with its formation, eV": {"r²SCAN": 1.96, "PBEsol": 2.07, "RPBE": 1.68}}, "run_times": ["r²SCAN relaxation of the crystal, and its stresses in each functional, in our DFT code (4 atoms): 23 s on 16 vCPUs (AMD EPYC).", "r²SCAN relaxation in our DFT code (108 atoms): 10 s on 16 vCPUs (AMD EPYC).", "r²SCAN single point, with a search for lower electronic states, in our DFT code, 10 runs (107 to 108 atoms): 11 to 20 s each on one H200.", "PBEsol single point, with a search for lower electronic states, in our DFT code, 10 runs (107 to 108 atoms): 9 to 20 s each on one H200.", "RPBE single point, with a search for lower electronic states, in our DFT code, 10 runs (107 to 108 atoms): 9 to 16 s each on one H200.", "r²SCAN vibrations in our DFT code, 5 runs (107 to 108 atoms): 8 to 226 s each on one H200.", "search for forms and paths on a learned potential (107 atoms): 150 s on 16 vCPUs (AMD EPYC).", "r²SCAN single points on proposed structures in our DFT code, 3 runs (107 atoms): 7 to 12 s each on one H200.", "r²SCAN relaxation in our DFT code, 5 runs (107 atoms): 6 to 7 s each on one H200.", "r²SCAN climbing-image elastic band in our DFT code, 4 runs (107 atoms): 11 to 14 s each on one H200."]}